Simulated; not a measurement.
{"series": "Adsorption of HfCl4 on the Cl-ended (100) faces of Si and Ge, beyond DFT", "what_changes": "the share of Ge", "about": "These values are gathered from the members' own records, and the series may have further members that aren't given here. A pair of members is compared in the methods that have both. The methods disagree on it if two put it in opposite orders, each by more than any stated margin, and it's otherwise too close to tell if one is within that margin. Signs are counted likewise. A percentage is null where the mean size is within the margin. Agreement between methods doesn't show that they're right.", "quantities": [{"quantity": "adsorption energy, in eV", "methods_and_checks": ["Plane-wave PAW DFT, with one adsorbate in a periodic slab's cell. A learned potential proposed the poses, r²SCAN+rVV10 relaxed the best, and the other functionals took its lowest structure, which they relaxed again on metals and left as it was elsewhere, so another form may be lower in them. Each value is for the lowest structure found in which the adsorbate stays whole, counted from the clean slab and the free adsorbate, and is negative for binding. A member that reacted in every start, or in effect in its lowest structure, is missing. Reactions weren't searched for and no barrier was calculated, so a member with no remark on a lower product may be only metastable too. Members can also differ in their cell, as each one's coverage shows, and unlike surfaces in their slab's thickness and in how fully they're ended. The methods beyond DFT are single points on r²SCAN+rVV10's structures. The RPA takes the whole slab and PBEsol's orbitals, and rSE adds renormalised single excitations. A CCSD(T)-corrected value is RPA+rSE's on the slab, or failing that r²SCAN+rVV10's, plus CCSD(T)'s difference from it on a capped cluster."], "members": [{"member": "Si(100)-(2×1), with one Cl on each dimer atom", "note": "0.8 per nm²; no bond to the surface; in r²SCAN+rVV10 its class is unchecked against measurements; in CCSD(T) its class is unchecked against measurements", "CCSD(T)-corrected": -0.34, "RPA+rSE": -0.34, "RPA": -0.28, "r²SCAN+rVV10": -0.34, "rev-vdW-DF2": -0.29, "RPBE-D3": -0.29, "HSE06-D3": -0.44, "ωB97M-V": -0.38}, {"member": "Si₀.₅Ge₀.₅(100)-(2×1), with one Cl on each dimer atom", "note": "0.8 per nm²; no bond to the surface; in r²SCAN+rVV10 its class is unchecked against measurements; in RPA+rSE its class is unchecked against measurements", "RPA+rSE": -0.38, "RPA": -0.3, "r²SCAN+rVV10": -0.36, "rev-vdW-DF2": -0.3, "RPBE-D3": -0.29, "HSE06-D3": -0.46, "ωB97M-V": -0.4}, {"member": "Ge(100)-(2×1), with one Cl on each dimer atom", "note": "0.8 per nm²; Hf bonded to the surface's Cl at 2.96 Å, reaching below the outermost atoms; in r²SCAN+rVV10 its class is unchecked against measurements; in RPA+rSE its class is unchecked against measurements; a value beyond DFT has a doubt", "RPA+rSE": -0.61, "RPA": -0.32, "r²SCAN+rVV10": -0.4, "rev-vdW-DF2": -0.25, "RPBE-D3": -0.03, "HSE06-D3": -0.52, "ωB97M-V": -0.56}], "agreement": {"margin": 0.05, "all methods": {"on_each_member's_sign": {"agree": 2, "disagree": 0, "too_close_to_tell": 1}, "on_each_pair's_order": {"agree": 0, "disagree": 2, "too_close_to_tell": 1}}, "RPA against RPA+rSE": {"on_each_member's_sign": {"agree": 3, "disagree": 0}, "on_each_pair's_order": {"agree": 0, "disagree": 0, "too_close_to_tell": 3}, "mean_difference": 0.143, "mean_absolute_difference_as_percent_of_the_mean_size": 32.3, "mean_absolute_difference_in_changes_between_members_as_percent_of_their_mean_size": 85.2}, "r²SCAN+rVV10 against RPA+rSE": {"on_each_member's_sign": {"agree": 3, "disagree": 0}, "on_each_pair's_order": {"agree": 1, "disagree": 0, "too_close_to_tell": 2}, "mean_difference": 0.0767, "mean_absolute_difference_as_percent_of_the_mean_size": 17.3, "mean_absolute_difference_in_changes_between_members_as_percent_of_their_mean_size": 77.8}, "rev-vdW-DF2 against RPA+rSE": {"on_each_member's_sign": {"agree": 3, "disagree": 0}, "on_each_pair's_order": {"agree": 0, "disagree": 0, "too_close_to_tell": 3}, "mean_difference": 0.163, "mean_absolute_difference_as_percent_of_the_mean_size": 36.8, "mean_absolute_difference_in_changes_between_members_as_percent_of_their_mean_size": 114.8}, "RPBE-D3 against RPA+rSE": {"on_each_member's_sign": {"agree": 2, "disagree": 0, "too_close_to_tell": 1}, "on_each_pair's_order": {"agree": 0, "disagree": 2, "too_close_to_tell": 1}, "mean_difference": 0.24, "mean_absolute_difference_as_percent_of_the_mean_size": 54.1, "mean_absolute_difference_in_changes_between_members_as_percent_of_their_mean_size": 196.3}, "HSE06-D3 against RPA+rSE": {"on_each_member's_sign": {"agree": 3, "disagree": 0}, "on_each_pair's_order": {"agree": 2, "disagree": 0, "too_close_to_tell": 1}, "mean_difference": -0.03, "mean_absolute_difference_as_percent_of_the_mean_size": 20.3, "mean_absolute_difference_in_changes_between_members_as_percent_of_their_mean_size": 70.4}, "ωB97M-V against RPA+rSE": {"on_each_member's_sign": {"agree": 3, "disagree": 0}, "on_each_pair's_order": {"agree": 2, "disagree": 0, "too_close_to_tell": 1}, "mean_difference": -0.00333, "mean_absolute_difference_as_percent_of_the_mean_size": 8.3, "mean_absolute_difference_in_changes_between_members_as_percent_of_their_mean_size": 33.3}}}]}